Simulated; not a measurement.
{"material": "F-43m ZnSe(110) on P2₁/c La₂Si₂O₇(011)", "family": "junctions of semiconductors and insulators", "design": {"substrate": "La2Si2O7", "film": "ZnSe", "fit": 1}, "method": "One abrupt interface between two stoichiometric slabs in vacuum, at 0 K, with the film strained to the substrate. Indices are on the axes of each space group's standard setting. Each crystal was relaxed beforehand in r²SCAN+rVV10 in VASP. The learned potential PET-MAD ranked its faces and endings, and with D3 chose the arrangement, and but for magnetic metals and some other magnets set the film's thinning and inner displacements and each slab's far face, which DFT holds as they are. r²SCAN+rVV10 in our DFT code (PAW, 480 eV, dipole correction) relaxed up to 6 Å on each side of the interface, and the same atoms of each slab alone, for up to three pairs of endings. The values are those of the pair with the highest work of separation less the cost of its two cuts, which is the potential's less what the bare slabs gain in DFT. Band edges are those of the unstrained bulk crystals in HSE06, plus any spin–orbit shift from r²SCAN in VASP, lined up by the atoms' potentials in each slab's middle, and followed to the interface along any field there.", "check_against_measurements": {"summary": "The valence offsets were compared with published measurements on 103 pairs, whatever face was measured, and the conduction offsets on 40, many of them derived from measured gaps. They were 0.91 and 0.93 eV off (root mean square). Half of the valence offsets were within 0.38 eV, but 19 missed by over 1 eV, and the worst by 3.9 eV. Sorted afterwards, those with a face that is said to be made neutral by a partly filled plane, or with a warning of a field, did no better than predicting no change, and those with a gap of over 6 eV were about 1.2 eV off. The work and the dipole are unchecked. About a fifth of the library was added after this comparison: most of its magnets, ordered alloys and semimetals, every crystal of over 24 atoms, and those with Pr, Nd or a noble gas.", "properties": {"valence offset": {"bar": "missed, with a mean error in a change of 0.92 eV, against a bar of 0.35 and 1.76 for predicting no change", "least_change_taken_as_resolved": "0.95 eV"}, "conduction offset": {"bar": "missed, with a mean error in a change of 0.70 eV, against a bar of 0.35 and 1.42 for predicting no change", "least_change_taken_as_resolved": "0.95 eV"}}}, "known_limit": "Our DFT code often warns that a k-mesh, which is shifted off Γ, lacks the crystal's symmetry. For 107 bulk crystals with that warning, the HSE06 gaps were within 0.1 eV of VASP's. Its effect on the slabs is untested.", "warnings": ["Only those faces of La₂Si₂O₇ that have small cells were tried, so it may have one of lower energy.", "Nothing tests how far the two crystals would react in time, or whether this interface could be grown. Other faces, endings or oxygen contents can give very different values."], "caution": "Some of these results are doubtful; see the notes after them.", "substrate": {"formula": "La2Si2O7", "space_group": "P2_1/c", "lattice_lengths_A": [5.424, 8.746, 14.177], "face": "(011)", "cells_in_the_ending": 1, "outer_planes_before_relaxing": "La, La at 0.4 Å, O₂ at 0.9 Å, O₃ at 1.4 Å (the cut goes through a plane of La₂O, and leaves it partly filled, with La)", "on_the_relaxed_bare_face": "each element's outermost atom lies at a depth of 0.0 Å for La, 0.2 Å for O and 1.2 Å for Si", "hse06_gap_eV": 6.95, "r2scan_rvv10_gap_without_spin_orbit_coupling_eV": 5.57, "spin_orbit_coupling_included": true, "bare_ionisation_energy_eV": 5.21, "bare_electron_affinity_eV": -1.74}, "film": {"formula": "ZnSe", "space_group": "F-43m", "lattice_lengths_A": [5.645, 5.645, 5.645], "face": "(110)", "cells_in_the_ending": 1, "outer_planes_before_relaxing": "ZnSe, ZnSe at 2.0 Å", "on_the_relaxed_bare_face": "each element's outermost atom lies at a depth of 0.0 Å for Se and 0.7 Å for Zn", "note": "The lattice lengths are the unstrained crystal's, and the bare levels the strained film's.", "hse06_gap_eV": 2.34, "r2scan_rvv10_gap_without_spin_orbit_coupling_eV": 1.87, "spin_orbit_coupling_included": true, "bare_ionisation_energy_eV": 6.15, "bare_electron_affinity_eV": 3.81}, "fit": "4 cells of ZnSe(110) on 1 of La₂Si₂O₇(011), with [001] along [100], in 85.6 Å² and 212 atoms; the film is strained by −1.1% and −3.9% in the plane and +2.3% along its normal", "values": {"valence_offset_eV": 1.76, "conduction_offset_eV": -2.85, "work_of_separation_J_per_m2": 0.71, "shortest_distance_across_A": 1.99, "interface_dipole_eV": 2.7, "alignment": "straddling (type I), with the lower conduction edge in ZnSe and the higher valence edge in ZnSe"}, "standard_errors": {}, "definitions": {"valence_offset_eV": "The film's valence edge less the substrate's.", "conduction_offset_eV": "The film's conduction edge less the substrate's.", "work_of_separation_J_per_m2": "The energy to part the interface into two relaxed slabs, with the film still strained.", "shortest_distance_across_A": "The shortest distance between an atom of the substrate and one of the film.", "interface_dipole_eV": "How far joining raises the film's levels against the substrate's, from where a common vacuum level puts them."}, "search": ["the learned potential PET-MAD, with D3's dispersion, relaxed 32 placings, and has a work of separation of 0.72 J/m² for this one", "La₂Si₂O₇ ends, before relaxing and in one cell of its face, in La, La at 0.4 Å, O₂ at 0.9 Å, O₃ at 1.4 Å (the cut goes through a plane of La₂O, and leaves it partly filled, with La)", "ZnSe ends, before relaxing and in one cell of its face, in ZnSe, ZnSe at 2.0 Å"], "other_endings": [], "bonding": "shortest distance across 1.99 Å (Zn–O, the film's atom first); contacts within 1.17 times their covalent radii and 0.7 Å of both atoms' shortest: Zn–O 3.5 per nm² at 1.99–2.08 Å, Se–La 4.7 per nm² at 2.93–3.33 Å", "structure": {"cell_A": [[5.424, 0.0, 0.0], [-0.094, 15.782, 0.0], [0.0, 0.0, 56.0]], "symbols": "La La O O O O O La O Si O O Si O Si Si O O O La O O O O La O O O Si Si O Si O O Si O La O O O O O La La La La O O O O O La O Si O O Si O Si Si O O O La O O O O La O O O Si Si O Si O O Si O La O O O O O La La La La O O O O O La O Si O O Si O Si Si O O O La O O O O La O O O Si Si O Si O O Si O La O O O O O La La Zn Se Zn Se Zn Se Zn Se Zn Se Zn Se Zn Se Zn Se Zn Se Zn Se Zn Se Zn Se Zn Se Zn Se Zn Se Zn Se Zn Se Zn Se Zn Se Zn Se Zn Se Zn Se Zn Se Zn Se Zn Se Zn Se Zn Se Zn Se Zn Se Zn Se Zn Se Zn Se Zn Se Zn Se Zn Se Zn Se Zn Se Zn Se Zn Se Zn Se", "substrate_atoms": 132, "positions_from_the_learned_potential_A": [[4.16, 8.81, 7.24], [4.36, 2.79, 7.44], [2.6, 10.46, 7.46], [-0.06, 10.71, 7.81], [1.25, 2.45, 7.67], [4.0, 0.8, 8.06], [0.51, 7.66, 7.9], [3.93, 12.67, 8.45], [2.92, 4.25, 8.64], [1.4, 10.67, 8.55], [3.04, 7.55, 8.76], [0.16, 4.46, 8.71], [1.49, 3.54, 8.85], [5.3, 14.54, 9.12], [1.48, 7.85, 9.19], [4.06, 15.57, 9.3], [1.75, 12.05, 9.28], [2.79, 14.56, 9.44], [1.4, 9.43, 9.62], [4.2, 5.78, 10.09], [1.45, 2.93, 10.39], [1.0, 6.94, 10.42], [4.53, 12.32, 10.53], [4.27, 0.71, 10.65], [1.28, 13.65, 11.03], [3.96, 10.02, 11.61], [2.75, 4.85, 11.77], [3.74, 7.36, 11.86], [1.52, 3.78, 11.78], [4.14, 11.61, 11.92], [0.16, 4.64, 12.06], [4.21, 0.27, 12.2], [-0.08, 15.01, 12.55], [2.79, 12.22, 12.59], [3.97, 8.76, 12.6], [2.75, 15.26, 12.63], [1.4, 6.82, 12.75], [-0.04, 11.92, 12.92], [1.87, 2.88, 13.07], [4.5, 1.54, 13.16], [5.34, 8.67, 13.49], [2.75, 8.84, 13.7], [4.08, 3.81, 13.89], [1.36, 0.88, 14.05], [4.07, 13.66, 14.33], [1.35, 10.73, 14.48], [2.68, 5.7, 14.68], [0.09, 5.87, 14.88], [0.93, 13.0, 15.22], [3.55, 11.66, 15.31], [0.04, 2.62, 15.46], [4.02, 7.72, 15.62], [2.58, 15.06, 15.75], [1.45, 5.78, 15.78], [2.63, 2.32, 15.79], [-0.01, 15.32, 15.82], [1.21, 14.27, 16.17], [5.3, 9.88, 16.28], [1.28, 2.92, 16.47], [3.94, 10.74, 16.58], [1.74, 7.15, 16.58], [2.71, 9.69, 16.68], [1.45, 4.51, 16.78], [4.11, 0.99, 17.26], [1.22, 13.83, 17.74], [0.89, 2.11, 17.81], [4.54, 7.59, 17.85], [4.11, 11.64, 17.92], [1.32, 8.71, 18.39], [3.98, 5.18, 18.88], [2.71, 0.0, 18.97], [3.69, 2.54, 19.08], [1.39, 14.73, 19.08], [4.15, 6.77, 19.19], [0.03, 15.59, 19.38], [4.12, 11.21, 19.48], [5.34, 10.16, 19.83], [2.79, 7.38, 19.87], [3.97, 3.91, 19.88], [2.75, 10.42, 19.91], [1.4, 1.97, 20.03], [5.38, 7.08, 20.2], [1.78, 13.81, 20.35], [4.4, 12.47, 20.44], [5.34, 3.82, 20.77], [2.75, 3.99, 20.98], [3.98, 14.75, 21.17], [1.26, 11.81, 21.33], [4.07, 8.82, 21.61], [1.35, 5.88, 21.76], [2.68, 0.85, 21.96], [0.09, 1.02, 22.16], [0.93, 8.15, 22.5], [3.55, 6.81, 22.59], [-0.05, 13.55, 22.74], [4.02, 2.88, 22.9], [2.58, 10.21, 23.03], [1.45, 0.93, 23.04], [2.59, 13.34, 22.87], [-0.03, 10.46, 23.08], [1.2, 9.43, 23.44], [5.27, 5.04, 23.59], [1.26, 13.85, 23.67], [3.91, 5.93, 23.89], [1.68, 2.33, 23.76], [2.7, 4.84, 23.86], [1.36, 15.45, 24.04], [3.77, 11.78, 24.63], [1.27, 8.95, 24.96], [1.27, 12.99, 25.01], [4.38, 2.76, 25.37], [4.03, 6.76, 25.29], [1.23, 3.91, 25.52], [4.37, 0.43, 26.54], [2.35, 10.92, 26.44], [4.18, 13.52, 26.22], [1.13, 9.84, 26.32], [3.86, 2.02, 26.7], [5.23, 10.8, 26.27], [3.97, 6.06, 26.8], [5.32, 5.2, 26.93], [2.26, 2.09, 26.91], [3.77, 14.75, 27.15], [2.54, 5.33, 26.87], [0.9, 12.69, 27.21], [4.67, 2.45, 28.08], [1.09, 8.79, 27.52], [4.06, 7.02, 28.13], [4.77, 14.61, 28.47], [2.2, 14.8, 27.49], [1.19, 6.78, 28.23], [0.94, 0.77, 28.28], [0.94, 4.65, 48.11], [5.25, 2.67, 48.76], [4.07, 6.62, 46.63], [2.68, 4.64, 46.5], [1.33, 4.65, 44.47], [5.35, 6.62, 44.52], [4.05, 6.63, 42.46], [2.67, 4.65, 42.46], [1.35, 4.66, 40.42], [5.37, 6.62, 40.42], [4.05, 6.63, 38.37], [2.67, 4.65, 38.37], [1.35, 4.66, 36.33], [5.37, 6.62, 36.33], [4.07, 6.61, 34.26], [2.68, 4.65, 34.29], [1.39, 4.64, 32.26], [5.33, 6.58, 32.13], [3.8, 6.66, 30.18], [2.48, 4.63, 30.11], [0.96, 0.7, 48.11], [5.18, 14.51, 48.76], [4.1, 2.67, 46.63], [2.7, 0.69, 46.5], [1.36, 0.71, 44.47], [5.37, 2.67, 44.52], [4.07, 2.68, 42.46], [2.69, 0.7, 42.46], [1.37, 0.71, 40.42], [5.4, 2.68, 40.42], [4.07, 2.68, 38.37], [2.69, 0.7, 38.37], [1.37, 0.71, 36.33], [5.4, 2.68, 36.33], [4.11, 2.7, 34.24], [2.72, 0.72, 34.33], [1.34, 0.79, 32.37], [5.35, 2.73, 32.11], [4.01, 2.83, 29.94], [2.86, 0.73, 30.48], [0.89, 12.54, 48.11], [5.2, 10.56, 48.76], [4.02, 14.51, 46.63], [2.63, 12.53, 46.5], [1.29, 12.54, 44.47], [5.3, 14.51, 44.52], [4.0, 14.52, 42.46], [2.62, 12.54, 42.46], [1.3, 12.55, 40.42], [5.32, 14.51, 40.42], [4.0, 14.52, 38.37], [2.62, 12.54, 38.37], [1.3, 12.55, 36.33], [5.32, 14.51, 36.33], [4.03, 14.53, 34.28], [2.63, 12.56, 34.29], [1.37, 12.58, 32.23], [-0.05, 14.51, 32.24], [3.95, 14.41, 30.29], [2.53, 12.5, 30.08], [0.91, 8.59, 48.11], [5.23, 6.62, 48.76], [4.05, 10.56, 46.63], [2.65, 8.59, 46.5], [1.31, 8.6, 44.47], [5.33, 10.56, 44.52], [4.03, 10.57, 42.46], [2.65, 8.6, 42.46], [1.32, 8.6, 40.42], [5.35, 10.57, 40.42], [4.03, 10.57, 38.37], [2.65, 8.6, 38.37], [1.32, 8.6, 36.33], [5.35, 10.57, 36.33], [4.0, 10.59, 34.35], [2.67, 8.58, 34.33], [1.28, 8.54, 32.38], [-0.03, 10.6, 32.36], [3.71, 10.58, 30.73], [2.49, 8.65, 30.34]], "relaxed_positions_A": [[4.16, 8.81, 7.24], [4.36, 2.79, 7.44], [2.6, 10.46, 7.46], [-0.06, 10.71, 7.81], [1.25, 2.45, 7.67], [4.0, 0.8, 8.06], [0.51, 7.66, 7.9], [3.93, 12.67, 8.45], [2.92, 4.25, 8.64], [1.4, 10.67, 8.55], [3.04, 7.55, 8.76], [0.16, 4.46, 8.71], [1.49, 3.54, 8.85], [5.3, 14.54, 9.12], [1.48, 7.85, 9.19], [4.06, 15.57, 9.3], [1.75, 12.05, 9.28], [2.79, 14.56, 9.44], [1.4, 9.43, 9.62], [4.2, 5.78, 10.09], [1.45, 2.93, 10.39], [1.0, 6.94, 10.42], [4.53, 12.32, 10.53], [4.27, 0.71, 10.65], [1.28, 13.65, 11.03], [3.96, 10.02, 11.61], [2.75, 4.85, 11.77], [3.74, 7.36, 11.86], [1.52, 3.78, 11.78], [4.14, 11.61, 11.92], [0.16, 4.64, 12.06], [4.21, 0.27, 12.2], [-0.08, 15.01, 12.55], [2.79, 12.22, 12.59], [3.97, 8.76, 12.6], [2.75, 15.26, 12.63], [1.4, 6.82, 12.75], [-0.04, 11.92, 12.92], [1.87, 2.88, 13.07], [4.5, 1.54, 13.16], [5.34, 8.67, 13.49], [2.75, 8.84, 13.7], [4.08, 3.81, 13.89], [1.36, 0.88, 14.05], [4.07, 13.66, 14.33], [1.35, 10.73, 14.48], [2.68, 5.7, 14.68], [0.09, 5.87, 14.88], [0.93, 13.0, 15.22], [3.55, 11.66, 15.31], [0.04, 2.62, 15.46], [4.02, 7.72, 15.62], [2.58, 15.06, 15.75], [1.45, 5.78, 15.78], [2.63, 2.32, 15.79], [-0.01, 15.32, 15.82], [1.21, 14.27, 16.17], [5.3, 9.88, 16.28], [1.28, 2.92, 16.47], [3.94, 10.74, 16.58], [1.74, 7.15, 16.58], [2.71, 9.69, 16.68], [1.45, 4.51, 16.78], [4.11, 0.99, 17.26], [1.22, 13.83, 17.74], [0.89, 2.11, 17.81], [4.54, 7.59, 17.85], [4.11, 11.64, 17.92], [1.32, 8.71, 18.39], [3.98, 5.18, 18.88], [2.71, 0.0, 18.97], [3.69, 2.54, 19.08], [1.39, 14.73, 19.08], [4.15, 6.77, 19.19], [0.03, 15.59, 19.38], [4.12, 11.21, 19.48], [5.34, 10.16, 19.83], [2.79, 7.38, 19.87], [3.97, 3.91, 19.88], [2.75, 10.42, 19.91], [1.4, 1.97, 20.03], [5.38, 7.08, 20.2], [1.78, 13.81, 20.35], [4.4, 12.47, 20.44], [5.34, 3.82, 20.77], [2.75, 3.99, 20.98], [3.98, 14.75, 21.17], [1.26, 11.81, 21.33], [4.07, 8.82, 21.61], [1.35, 5.88, 21.76], [2.68, 0.85, 21.96], [0.09, 1.02, 22.16], [0.93, 8.15, 22.5], [3.55, 6.81, 22.59], [-0.05, 13.55, 22.74], [4.02, 2.88, 22.9], [2.58, 10.21, 23.03], [1.45, 0.93, 23.04], [2.59, 13.33, 22.88], [-0.03, 10.46, 23.1], [1.2, 9.42, 23.44], [5.27, 5.05, 23.61], [1.25, 13.86, 23.67], [3.91, 5.93, 23.9], [1.68, 2.34, 23.77], [2.7, 4.84, 23.88], [1.37, 15.45, 24.05], [3.8, 11.79, 24.59], [1.26, 8.94, 24.97], [1.25, 12.98, 25.01], [4.37, 2.75, 25.39], [4.01, 6.77, 25.31], [1.23, 3.91, 25.51], [4.35, 0.42, 26.59], [2.35, 10.93, 26.43], [4.16, 13.5, 26.26], [1.14, 9.84, 26.32], [3.86, 2.01, 26.71], [5.24, 10.79, 26.28], [3.97, 6.07, 26.81], [5.32, 5.21, 26.93], [2.26, 2.09, 26.94], [3.77, 14.74, 27.18], [2.55, 5.33, 26.9], [0.92, 12.68, 27.19], [4.67, 2.46, 28.09], [1.11, 8.8, 27.53], [4.06, 7.03, 28.15], [4.77, 14.59, 28.51], [2.2, 14.8, 27.55], [1.19, 6.78, 28.21], [0.93, 0.76, 28.29], [0.92, 4.67, 48.15], [5.24, 2.69, 48.8], [4.06, 6.64, 46.67], [2.66, 4.66, 46.54], [1.32, 4.67, 44.51], [5.34, 6.64, 44.56], [4.03, 6.65, 42.5], [2.66, 4.67, 42.5], [1.33, 4.67, 40.46], [5.36, 6.64, 40.46], [4.03, 6.65, 38.41], [2.66, 4.67, 38.41], [1.33, 4.67, 36.37], [5.36, 6.64, 36.37], [4.06, 6.62, 34.29], [2.66, 4.66, 34.33], [1.39, 4.65, 32.28], [5.31, 6.59, 32.16], [3.8, 6.71, 30.19], [2.5, 4.67, 30.16], [0.95, 0.72, 48.15], [5.17, 14.52, 48.8], [4.08, 2.69, 46.67], [2.69, 0.71, 46.54], [1.34, 0.72, 44.51], [5.36, 2.69, 44.56], [4.06, 2.7, 42.5], [2.68, 0.72, 42.5], [1.36, 0.73, 40.46], [5.38, 2.7, 40.46], [4.06, 2.7, 38.41], [2.68, 0.72, 38.41], [1.36, 0.73, 36.37], [5.38, 2.7, 36.37], [4.1, 2.72, 34.26], [2.7, 0.74, 34.37], [1.34, 0.82, 32.38], [5.34, 2.74, 32.13], [3.98, 2.84, 29.92], [2.85, 0.75, 30.51], [0.88, 12.56, 48.15], [5.19, 10.58, 48.8], [4.01, 14.53, 46.67], [2.62, 12.55, 46.54], [1.27, 12.56, 44.51], [5.29, 14.53, 44.56], [3.99, 14.54, 42.5], [2.61, 12.56, 42.5], [1.29, 12.57, 40.46], [5.31, 14.53, 40.46], [3.99, 14.54, 38.41], [2.61, 12.56, 38.41], [1.29, 12.57, 36.37], [5.31, 14.53, 36.37], [4.01, 14.55, 34.31], [2.62, 12.58, 34.34], [1.35, 12.6, 32.27], [-0.06, 14.54, 32.28], [3.93, 14.42, 30.31], [2.5, 12.52, 30.12], [0.9, 8.61, 48.15], [5.21, 6.63, 48.8], [4.03, 10.58, 46.67], [2.64, 8.6, 46.54], [1.3, 8.62, 44.51], [5.31, 10.58, 44.56], [4.01, 10.59, 42.5], [2.63, 8.61, 42.5], [1.31, 8.62, 40.46], [5.33, 10.59, 40.46], [4.01, 10.59, 38.41], [2.63, 8.61, 38.41], [1.31, 8.62, 36.37], [5.33, 10.59, 36.37], [3.99, 10.6, 34.38], [2.65, 8.59, 34.38], [1.28, 8.55, 32.4], [-0.04, 10.61, 32.4], [3.69, 10.6, 30.76], [2.47, 8.68, 30.36]], "largest_force_eV_per_A": 0.019}, "notes_on_the_results": {"warnings": ["Alone, the slab of La₂Si₂O₇ has states deep in its gap, as a face that isn't fully reconstructed does. Its bare levels, the dipole and the work may therefore be far from a real surface's, and so may the line-up where the crystals hardly bond."]}, "run_times": ["structure search with the learned potential PET-MAD and D3 (212 atoms): 783 s on 16 vCPUs (AMD EPYC).", "r²SCAN+rVV10 potentials and edges of a bulk crystal in our DFT code, 2 runs (2 to 44 atoms): 5 to 11 s each on 16 vCPUs (AMD EPYC, Intel Xeon).", "HSE06 band edges of a bulk crystal in our DFT code (44 atoms): 19 s on 60 vCPUs (AMD EPYC).", "HSE06 band edges of a bulk crystal in our DFT code (2 atoms): 6 s on 16 vCPUs (AMD EPYC).", "r²SCAN+rVV10 relaxation of a slab in our DFT code, 3 runs (80 to 212 atoms): 50 to 1,372 s each on 16 vCPUs (AMD EPYC).", "r²SCAN+rVV10 single point of a slab in our DFT code, 3 runs (80 to 212 atoms): 62 to 270 s each on 16 vCPUs (AMD EPYC)."]}